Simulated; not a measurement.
{"property": "local vibrational modes of a defect", "host": "β-Ga₂O₃", "formula": "Ga2O3", "defect": "Al on a site of Ga paired with an interstitial O", "symbol": "Al_Ga–O_i", "charge": "+1", "space_group_of_the_host": "C2/m", "series": ["Local modes of an interstitial O paired with another defect, in β-Ga₂O₃", "Local modes of Al_Ga–O_i in β-Ga₂O₃, by charge", "Local modes of Al_Ga–O_i(+1) across hosts"], "method": "Every value is calculated by DFT, and not measured, in the plane-wave PAW program VASP 6.6.1, and is in the meta-GGA r²SCAN unless it's under another method's name. The cell has 80 sites, on the lattice of r²SCAN in our DFT code, with one mean-value k-point, a cutoff of 500 eV and the PAW files Al, Ga_d_GW and O_GW_new. Its charge has a uniform background, and its forces no correction for that. Each run began with a rough one in PBEsol, from neutral atoms, whose mismatch in charge can set off a BRMIX warning there. The form and spin that it starts from were the lowest at this charge in HSE06, in a search of many sites, shapes and spins in our DFT code, on an earlier build, in which this charge is stable for some Fermi levels. That leaves out states whose carrier spreads into the host's bands. Such a search misses a lower form in about 4% of cases. r²SCAN relaxed that start, and moved each light atom (O#1 and Al#2) by ±0.02 Å along three axes. The other force constants began as the perfect supercell's in r²SCAN, with guessed springs for new bonds. Those that a local mode needs were then calculated, by further moves along it, until at least 95% of it lay along calculated moves. That analysis is by our own code. To compare methods, the screened hybrid HSE06 and the GGAs PBEsol and RPBE were each set to relax the defect in that cell, and to move it there along the highest of those modes, up to three (only the highest of a degenerate set), allowing for a small change in their shape. All keep that one lattice. Each method's own would change its values. There is no dispersion term, spin–orbit coupling, temperature or zero-point expansion of the lattice.", "lab_check": "For modes of heavier atoms, r²SCAN passed a check against 45 measured lines in semiconductors, with none in an oxide. It found no mode for one. Its harmonic values of the rest were 2.0% off on average and 9% at worst, and its changes between defects in one host were 8% off, with the right sign in 269 of the 270 that were over 3%. HSE06 was about 2% off, and PBEsol and RPBE 3 to 4% too low. Over both H and heavier atoms, 45 isotope shifts were 4.6% off. Most of the measured lines were read in abstracts, reviews and tables, and no mode in a gap of the host's bands was among them.", "known_error": "In 95 defects in oxides, nitrides and other crystals with wide gaps, a cell of about twice this size changed local modes by 0.5% on average and 2.6% at most, but for one that relaxed otherwise. A 2×2×2 k-mesh changed those of about 120 defects by 0.2% on average and 3% at most. Harder PAW files at 950 eV changed 115 defects' modes by 0.5% on average and 7% at most. Moving every atom changed three defects' by at most 0.2%. A mode near a band's edge can count as local in one cell and not in another, and one can be missed if it's weakly localised, above all in a gap, or if it lies mostly on a displaced neighbour. Under 1,000 cm⁻¹ HSE06's values, which come from its forces, are now and then rough. ", "definitions": "A local mode here lies outside the perfect crystal's phonon bands (over 1% above their top, or in a gap and 2.5% clear of them), and has at least 30% of its kinetic energy on the light atoms and their neighbours. The defect's other atoms may have modes of their own, which are given apart, and only where they were calculated and lie over 2% above the bands. The point group is that of the atoms within about 3 Å of the defect, to 0.05 Å. Modes that it makes degenerate are given as one, at their mean, since the cell's shape and its k-points can split them, and can lower the point group too. Wavenumbers are harmonic unless they're called anharmonic, and are for each element's commonest isotope. Whether a mode shows in infrared absorption or Raman scattering isn't calculated. A light atom's force constants and own wavenumbers are with every other atom held, along its three principal axes, and aren't lines of a spectrum. Its quartiles are those of the wavenumbers among which its kinetic energy along that axis is shared once all atoms move. Inside the host's bands these are rough, since they rest mostly on the perfect crystal's force constants, and are no sharp lines. A small v is a vacancy.", "structure_in_r²SCAN": {"shape": "One Al lies on a 6-fold site of Ga, with 6 O at 1.85 to 1.97 Å. One O lies 0.83 Å from a 3-fold site of O, with 1 O at 1.33 Å and 1 Al at 1.91 Å. Those two atoms are 1.91 Å apart.", "point_group": "C1", "atoms_Å": {"O#1": "0.000 0.000 0.000", "Al#2": "0.608 -0.933 -1.547", "O#3": "0.173 1.313 0.154", "O#4": "0.769 -2.266 -2.817", "O#5": "2.398 -0.760 -1.046", "O#6": "0.272 -2.312 -0.297", "O#7": "-1.272 -0.801 -2.070", "O#8": "0.756 0.698 -2.643"}, "largest_force_left_eV/Å": 0.009}, "electrons_in_r²SCAN": {"net_spin_μB": 1, "moments_in_the_atoms'_spheres_μB": {"O#1": 0.43, "O#3": 0.35}, "least_gap_within_one_spin_at_the_k_point_eV": 1.22, "energies_of_other_net_spins_above_it_unrelaxed_eV": {"3 μB": 3.99}}, "top_of_the_host's_phonon_bands_in_r²SCAN": "809 cm⁻¹, from the force constants of a perfect cell of 170 sites. Those lack the long-range field of the longest longitudinal optical waves, which may lie higher, or in a gap. Without that field a gap among the optical bands can also close, and a mode in it then isn't listed.", "local_modes": [{"r²SCAN_wavenumber_cm⁻¹": 1167, "degeneracy": 1, "lies": "44% above the host's phonon bands", "motion": "It mainly stretches O#3–O#1.", "shares_of_its_kinetic_energy": {"O#1": 0.52, "O#3": 0.48}, "moves_for_a_longest_of_1": {"O#1": "-0.11 -0.97 -0.21", "O#3": "0.14 0.95 0.08"}, "changes_of_bonds_with_those_moves": {"O#1–O#3": 1.95, "O#1–Al#2": -0.63}, "isotopes_in_r²SCAN": [{"change": "¹⁸O in place of ¹⁶O at O#1", "wavenumber_cm⁻¹": 1133, "shift_cm⁻¹": -34.0}, {"change": "¹⁸O in place of ¹⁶O at O#3", "wavenumber_cm⁻¹": 1136, "shift_cm⁻¹": -31.3}], "by_method_cm⁻¹": {"r²SCAN": 1167, "HSE06": 1338, "PBEsol": 1118, "RPBE": 1109}, "methods'_range_as_%_of_their_mean": 19.3}], "light_atoms_in_r²SCAN": [{"atom": "O#1", "neighbours_Å": {"O#3": 1.333, "Al#2": 1.906}, "angle_between_them_°": 122, "principal_axes": [{"axis": "0.09 0.97 0.23", "force_constant_eV/Å²": 44.1, "own_wavenumber_cm⁻¹": 866, "quartiles_cm⁻¹": [270, 1170, 1170]}, {"axis": "0.27 0.20 -0.94", "force_constant_eV/Å²": 9.82, "own_wavenumber_cm⁻¹": 409, "quartiles_cm⁻¹": [320, 370, 490]}, {"axis": "0.96 -0.15 0.25", "force_constant_eV/Å²": 4.32, "own_wavenumber_cm⁻¹": 271, "quartiles_cm⁻¹": [210, 230, 280]}]}, {"atom": "Al#2", "neighbours_Å": {"O#4": 1.848, "O#5": 1.867, "O#6": 1.891, "O#1": 1.906, "O#7": 1.956, "O#8": 1.971}, "principal_axes": [{"axis": "-0.03 0.71 0.71", "force_constant_eV/Å²": 24.6, "own_wavenumber_cm⁻¹": 497, "quartiles_cm⁻¹": [360, 520, 550]}, {"axis": "0.87 -0.33 0.37", "force_constant_eV/Å²": 17.8, "own_wavenumber_cm⁻¹": 423, "quartiles_cm⁻¹": [350, 430, 470]}, {"axis": "0.50 0.63 -0.60", "force_constant_eV/Å²": 16.7, "own_wavenumber_cm⁻¹": 410, "quartiles_cm⁻¹": [270, 410, 470]}]}], "bonds_by_method_Å": {"O#1–O#3": {"r²SCAN": 1.333, "HSE06": 1.298, "PBEsol": 1.343, "RPBE": 1.351}, "mean from Al#2 to O#4, O#5, O#6 and O#1": {"r²SCAN": 1.878, "HSE06": 1.88, "PBEsol": 1.884, "RPBE": 1.883}}, "host_crystal": {"primitive_cell_Å": ["0.0000 3.0398 0.0000", "-1.3888 0.0000 5.6410", "6.1283 -1.5199 0.0022"], "supercell_matrices": {"80 sites": [[-1, 1, -1], [2, 0, -1], [-3, -1, -1]]}}, "run_times": ["r²SCAN relaxation, force constants and local modes, in VASP, in the small cell (81 atoms): 4,023 s on 16 vCPUs (AMD EPYC).", "HSE06 relaxation and displacements, in VASP, in the small cell (81 atoms): 7,720 s on 32 vCPUs (AMD EPYC).", "PBEsol relaxation and displacements, in VASP, in the small cell (81 atoms): 1,249 s on 16 vCPUs (Intel Xeon).", "RPBE relaxation and displacements, in VASP, in the small cell (81 atoms): 916 s on 16 vCPUs (AMD EPYC).", "r²SCAN single point at another spin, in VASP, in the small cell (81 atoms): 264 s on 16 vCPUs (AMD EPYC)."]}